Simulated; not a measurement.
{"material": "R-3m RbSmO₂(10-14) on P-4m2 InGaSb₂(100) [zincblende (110)]", "family": "junctions of semiconductors and insulators", "design": {"substrate": "InGaSb2", "film": "RbSmO2", "fit": 1}, "method": "One abrupt interface between two stoichiometric slabs in vacuum, at 0 K, with the film strained to the substrate. Indices are on the axes of each space group's standard setting. Each crystal was relaxed beforehand in r²SCAN+rVV10 in VASP. The learned potential PET-MAD ranked its faces and endings, and with D3 chose the arrangement, and but for magnetic metals and some other magnets set the film's thinning and inner displacements and each slab's far face, which DFT holds as they are. r²SCAN+rVV10 in our DFT code (PAW, 480 eV, dipole correction) relaxed up to 6 Å on each side of the interface, and the same atoms of each slab alone, for up to three pairs of endings. The values are those of the pair with the highest work of separation less the cost of its two cuts, which is the potential's less what the bare slabs gain in DFT. Band edges are those of the unstrained bulk crystals in HSE06, plus any spin–orbit shift from r²SCAN in VASP, lined up by the atoms' potentials in each slab's middle, and followed to the interface along any field there.", "check_against_measurements": {"summary": "The valence offsets were compared with published measurements on 103 pairs, whatever face was measured, and the conduction offsets on 40, many of them derived from measured gaps. They were 0.91 and 0.93 eV off (root mean square). Half of the valence offsets were within 0.38 eV, but 19 missed by over 1 eV, and the worst by 3.9 eV. Sorted afterwards, those with a face that is said to be made neutral by a partly filled plane, or with a warning of a field, did no better than predicting no change, and those with a gap of over 6 eV were about 1.2 eV off. The work and the dipole are unchecked. About a fifth of the library was added after this comparison: most of its magnets, ordered alloys and semimetals, every crystal of over 24 atoms, and those with Pr, Nd or a noble gas.", "properties": {"valence offset": {"bar": "missed, with a mean error in a change of 0.92 eV, against a bar of 0.35 and 1.76 for predicting no change", "least_change_taken_as_resolved": "0.95 eV"}, "conduction offset": {"bar": "missed, with a mean error in a change of 0.70 eV, against a bar of 0.35 and 1.42 for predicting no change", "least_change_taken_as_resolved": "0.95 eV"}}}, "known_limit": "Where our DFT code holds a lanthanide's 4f shell in the core, it uses pslibrary's PAW files with an added f projector. That projector was set by agreement with VASP, so a repeat in VASP isn't wholly independent.", "warnings": ["Under this face, InGaSb₂'s ordered cell has planes with unlike shares of In and Ga, where a random alloy's are alike. So its bare levels and the values belong to this ordering and ending, and needn't be the alloy's.", "The 4f electrons of Sm are held in the core, as for a trivalent atom, by pslibrary's PAW files with an added f projector that was set by agreement with VASP.", "InGaSb₂ is a small ordered cell, which stands for a crystal whose mixed atoms are usually disordered. Its gap and band edges may differ from a random one's by a few tenths of an eV.", "Nothing tests how far the two crystals would react in time, or whether this interface could be grown. Other faces, endings or oxygen contents can give very different values."], "caution": "Some of these results are doubtful; see the notes after them.", "substrate": {"formula": "InGaSb2", "space_group": "P-4m2", "lattice_lengths_A": [4.445, 4.445, 6.388], "face": "(100)", "cells_in_the_ending": 1, "outer_planes_before_relaxing": "InSb, GaSb at 2.2 Å", "on_the_relaxed_bare_face": "each element's outermost atom lies at a depth of 0.0 Å for Sb, 0.7 Å for In and 2.4 Å for Ga", "hse06_gap_eV": 0.11, "r2scan_rvv10_gap_without_spin_orbit_coupling_eV": 0.06, "spin_orbit_coupling_included": true, "bare_ionisation_energy_eV": 4.44, "bare_electron_affinity_eV": 4.33}, "film": {"formula": "RbSmO2", "space_group": "R-3m", "lattice_lengths_A": [3.572, 3.572, 19.51], "face": "(10-14)", "cells_in_the_ending": 1, "outer_planes_before_relaxing": "RbSmO, O at 0.5 Å, RbSmO at 2.8 Å", "on_the_relaxed_bare_face": "each element's outermost atom lies at a depth of 0.0 Å for Rb, 0.2 Å for O and 0.4 Å for Sm", "note": "The lattice lengths are the unstrained crystal's, and the bare levels the strained film's.", "hse06_gap_eV": 4.88, "r2scan_rvv10_gap_without_spin_orbit_coupling_eV": 3.89, "spin_orbit_coupling_included": true, "bare_ionisation_energy_eV": 4.84, "bare_electron_affinity_eV": -0.04}, "fit": "3 cells of RbSmO₂(10-14) on 3 of InGaSb₂(100), with [20-2-1] along [011], in 85.2 Å² and 144 atoms; the film is strained by +2.5% and +0.7% in the plane and −0.7% along its normal", "values": {"valence_offset_eV": -2.38, "conduction_offset_eV": 2.4, "work_of_separation_J_per_m2": 0.5, "shortest_distance_across_A": 2.11, "interface_dipole_eV": -1.97, "alignment": "straddling (type I), with the lower conduction edge in InGaSb₂ and the higher valence edge in InGaSb₂"}, "standard_errors": {}, "definitions": {"valence_offset_eV": "The film's valence edge less the substrate's.", "conduction_offset_eV": "The film's conduction edge less the substrate's.", "work_of_separation_J_per_m2": "The energy to part the interface into two relaxed slabs, with the film still strained.", "shortest_distance_across_A": "The shortest distance between an atom of the substrate and one of the film.", "interface_dipole_eV": "How far joining raises the film's levels against the substrate's, from where a common vacuum level puts them."}, "search": ["the learned potential PET-MAD, with D3's dispersion, relaxed 32 placings of 2 pairs of endings, and has a work of separation of 0.50 J/m² for this one", "InGaSb₂ ends, before relaxing and in one cell of its face, in InSb, GaSb at 2.2 Å", "RbSmO₂ ends, before relaxing and in one cell of its face, in RbSmO, O at 0.5 Å, RbSmO at 2.8 Å", "InGaSb₂'s indices are on its ordered cell's axes, and its (100) is the (110) face of its parent zincblende", "the potential has no spin, and was given Y in place of Sm"], "other_endings": ["in the same DFT with InGaSb₂ ending in GaSb, InSb at 2.2 Å, which ranks 0.04 J/m² behind: valence offset −2.24 eV, conduction offset +2.54 eV, dipole −1.98 eV and work of separation 0.46 J/m², with a bare ionisation energy of 4.59 eV for InGaSb₂ and O–Ga nearest across (its joined cell's furthest atom, of O, moved 0.83 Å)"], "bonding": "shortest distance across 2.11 Å (O–In, the film's atom first); contacts within 1.17 times their covalent radii and 0.7 Å of both atoms' shortest: O–In 1.2 per nm² at 2.11 Å, Rb–Sb 2.3 per nm² at 3.48–3.65 Å, Sm–Sb 2.3 per nm² at 3.60–3.72 Å, Rb–In 2.3 per nm² at 3.90–4.18 Å, Sm–In 1.2 per nm² at 3.96 Å", "structure": {"cell_A": [[4.445, 6.388, 0.0], [-8.889, 6.388, 0.0], [0.0, 0.0, 53.76]], "symbols": "Ga Sb In Sb Ga Sb In Sb Ga Sb In Sb Ga Sb In Sb Ga Sb In Sb Ga Sb In Sb Ga Sb In Sb Ga Sb In Sb Ga Sb In Sb Ga Sb In Sb Ga Sb In Sb Ga Sb In Sb Ga Sb In Sb Ga Sb In Sb Ga Sb In Sb O Rb Sm O O Rb Sm O O Rb Sm O O Rb Sm O O Rb Sm O O Rb Sm O O Rb Sm O O Rb Sm O O Rb Sm O O Rb Sm O O Rb Sm O O Rb Sm O O Rb Sm O O Rb Sm O O Rb Sm O O Rb Sm O O Rb Sm O O Rb Sm O O Rb Sm O O Rb Sm O O Rb Sm O", "substrate_atoms": 60, "positions_from_the_learned_potential_A": [[-2.23, 9.15, 8.27], [-4.45, 7.95, 7.41], [-4.44, 6.47, 9.84], [-2.22, 11.12, 10.0], [-2.22, 9.58, 12.17], [-4.44, 8.1, 12.17], [-4.44, 6.39, 14.39], [-2.22, 11.07, 14.39], [-2.22, 9.58, 16.62], [-4.44, 8.1, 16.62], [-4.44, 6.39, 18.84], [-2.22, 11.07, 18.84], [-2.22, 9.58, 21.06], [-4.44, 8.1, 21.06], [-4.44, 6.43, 23.31], [-2.19, 11.07, 23.27], [-2.15, 9.62, 25.51], [-4.5, 8.32, 25.44], [-4.41, 6.05, 26.96], [-2.13, 10.94, 27.85], [-6.67, 9.15, 8.27], [-0.0, 1.56, 7.41], [0.0, 0.08, 9.84], [2.22, 4.74, 10.0], [2.22, 3.19, 12.17], [0.0, 1.71, 12.17], [0.0, 0.0, 14.39], [2.22, 4.68, 14.39], [2.22, 3.19, 16.62], [0.0, 1.71, 16.62], [0.0, 0.0, 18.84], [2.22, 4.68, 18.84], [2.22, 3.19, 21.06], [0.0, 1.71, 21.06], [-8.87, 6.39, 23.29], [2.19, 4.75, 23.21], [2.13, 3.46, 25.52], [0.02, 1.76, 25.5], [-4.48, 12.34, 27.23], [2.2, 4.47, 27.98], [-2.23, 2.76, 8.27], [-0.0, 7.95, 7.41], [0.0, 6.47, 9.84], [-2.22, 4.74, 10.0], [-2.22, 3.19, 12.17], [-0.0, 8.1, 12.17], [-0.0, 6.39, 14.39], [-2.22, 4.68, 14.39], [-2.22, 3.19, 16.62], [-0.0, 8.1, 16.62], [-0.0, 6.39, 18.84], [-2.22, 4.68, 18.84], [-2.22, 3.19, 21.06], [-0.0, 8.1, 21.06], [-0.04, 6.45, 23.36], [-2.23, 4.68, 23.25], [-2.26, 3.16, 25.43], [-0.0, 8.03, 25.71], [-0.09, 6.29, 28.04], [-2.25, 4.5, 27.67], [-4.89, 6.42, 46.11], [-4.96, 9.61, 46.35], [-7.16, 6.39, 45.88], [-2.15, 10.43, 45.79], [-7.29, 6.2, 43.74], [-4.4, 7.19, 43.53], [-2.25, 10.3, 43.54], [-4.57, 10.17, 43.28], [-2.29, 10.3, 41.24], [-6.84, 6.87, 41.01], [-4.62, 10.06, 41.01], [-3.97, 7.7, 40.78], [-1.77, 7.86, 38.65], [-1.87, 10.82, 38.42], [-4.09, 7.63, 38.42], [-6.41, 7.39, 38.18], [-4.21, 7.55, 36.06], [-4.3, 10.51, 35.82], [-6.53, 7.32, 35.82], [-5.89, 4.95, 35.59], [-3.6, 5.08, 33.56], [-3.78, 8.1, 33.31], [-5.95, 4.96, 33.32], [-3.83, 11.19, 33.08], [-6.0, 4.84, 31.1], [-6.23, 7.8, 30.22], [-3.97, 10.98, 30.91], [-3.25, 8.85, 30.77], [-1.93, 4.29, 46.11], [-2.0, 7.48, 46.35], [-4.19, 4.26, 45.88], [0.81, 8.3, 45.79], [-4.33, 4.08, 43.74], [-1.44, 5.06, 43.53], [0.72, 8.17, 43.54], [-1.61, 8.04, 43.28], [0.67, 8.17, 41.24], [-3.87, 4.74, 41.01], [-1.65, 7.94, 41.01], [-1.01, 5.57, 40.78], [1.19, 5.73, 38.65], [1.1, 8.69, 38.42], [-1.13, 5.5, 38.42], [-3.45, 5.26, 38.18], [-1.24, 5.42, 36.06], [-1.34, 8.38, 35.82], [-3.57, 5.19, 35.82], [-2.92, 2.83, 35.59], [-0.65, 2.94, 33.56], [-0.8, 5.93, 33.19], [-3.0, 2.81, 33.29], [-0.9, 9.01, 33.02], [-3.07, 2.65, 31.11], [-3.34, 5.8, 30.65], [-1.0, 9.05, 30.83], [-0.21, 6.83, 30.09], [1.03, 2.16, 46.11], [0.96, 5.35, 46.35], [-1.23, 2.13, 45.88], [3.77, 6.17, 45.79], [-1.36, 1.95, 43.74], [1.52, 2.93, 43.53], [3.68, 6.04, 43.54], [1.35, 5.91, 43.28], [3.63, 6.04, 41.24], [-0.91, 2.61, 41.01], [1.31, 5.81, 41.01], [1.95, 3.44, 40.78], [-4.73, 9.99, 38.65], [4.06, 6.56, 38.42], [1.83, 3.37, 38.42], [-0.48, 3.14, 38.18], [1.72, 3.29, 36.06], [1.62, 6.25, 35.82], [-0.6, 3.06, 35.82], [0.04, 0.7, 35.59], [-6.58, 7.2, 33.57], [2.16, 3.78, 33.31], [0.01, 0.69, 33.31], [2.06, 6.9, 33.06], [-0.1, 0.6, 31.02], [-0.32, 3.43, 30.52], [2.09, 6.78, 30.89], [2.67, 4.62, 30.85]], "relaxed_positions_A": [[-2.23, 9.15, 8.27], [-4.45, 7.95, 7.41], [-4.44, 6.47, 9.84], [-2.22, 11.12, 10.0], [-2.22, 9.58, 12.17], [-4.44, 8.1, 12.17], [-4.44, 6.39, 14.39], [-2.22, 11.07, 14.39], [-2.22, 9.58, 16.62], [-4.44, 8.1, 16.62], [-4.44, 6.39, 18.84], [-2.22, 11.07, 18.84], [-2.22, 9.58, 21.06], [-4.44, 8.1, 21.06], [-4.45, 6.41, 23.29], [-2.21, 11.06, 23.27], [-2.16, 9.58, 25.49], [-4.49, 8.26, 25.45], [-4.42, 6.01, 27.04], [-2.18, 10.9, 27.81], [-6.67, 9.15, 8.27], [-0.0, 1.56, 7.41], [0.0, 0.08, 9.84], [2.22, 4.74, 10.0], [2.22, 3.19, 12.17], [0.0, 1.71, 12.17], [0.0, 0.0, 14.39], [2.22, 4.68, 14.39], [2.22, 3.19, 16.62], [0.0, 1.71, 16.62], [0.0, 0.0, 18.84], [2.22, 4.68, 18.84], [2.22, 3.19, 21.06], [0.0, 1.71, 21.06], [-8.88, 6.39, 23.3], [2.19, 4.73, 23.22], [2.17, 3.41, 25.52], [0.0, 1.77, 25.51], [-4.49, 12.39, 27.27], [2.2, 4.43, 27.97], [-2.23, 2.76, 8.27], [-0.0, 7.95, 7.41], [0.0, 6.47, 9.84], [-2.22, 4.74, 10.0], [-2.22, 3.19, 12.17], [0.0, 8.1, 12.17], [0.0, 6.39, 14.39], [-2.22, 4.68, 14.39], [-2.22, 3.19, 16.62], [0.0, 8.1, 16.62], [0.0, 6.39, 18.84], [-2.22, 4.68, 18.84], [-2.22, 3.19, 21.06], [0.0, 8.1, 21.06], [-0.04, 6.44, 23.36], [-2.24, 4.68, 23.25], [-2.28, 3.16, 25.42], [-0.01, 8.0, 25.7], [-0.1, 6.22, 28.01], [-2.27, 4.42, 27.71], [-4.83, 6.52, 46.29], [-4.9, 9.71, 46.52], [-7.09, 6.5, 46.06], [-2.09, 10.53, 45.96], [-7.22, 6.31, 43.91], [-4.34, 7.3, 43.7], [-2.18, 10.4, 43.72], [-4.51, 10.28, 43.45], [-2.23, 10.4, 41.42], [-6.77, 6.97, 41.19], [-4.55, 10.17, 41.19], [-3.91, 7.81, 40.95], [-1.71, 7.96, 38.83], [-1.8, 10.92, 38.59], [-4.03, 7.73, 38.59], [-6.35, 7.5, 38.36], [-4.14, 7.66, 36.23], [-4.24, 10.61, 36.0], [-6.46, 7.42, 36.0], [-5.82, 5.06, 35.77], [-3.54, 5.18, 33.63], [-3.73, 8.18, 33.43], [-5.91, 5.02, 33.4], [-3.84, 11.2, 33.17], [-5.98, 4.89, 31.11], [-6.19, 7.8, 30.38], [-3.98, 10.98, 30.93], [-3.28, 8.8, 30.84], [-1.86, 4.39, 46.29], [-1.94, 7.58, 46.52], [-4.13, 4.37, 46.06], [0.87, 8.4, 45.96], [-4.26, 4.18, 43.91], [-1.37, 5.17, 43.7], [0.78, 8.27, 43.72], [-1.55, 8.15, 43.45], [0.73, 8.27, 41.42], [-3.81, 4.84, 41.19], [-1.59, 8.04, 41.19], [-0.95, 5.68, 40.95], [1.26, 5.84, 38.83], [1.16, 8.79, 38.59], [-1.06, 5.6, 38.59], [-3.38, 5.37, 38.36], [-1.18, 5.53, 36.23], [-1.28, 8.48, 36.0], [-3.5, 5.29, 36.0], [-2.86, 2.93, 35.77], [-0.58, 3.04, 33.62], [-0.76, 5.99, 33.35], [-2.96, 2.87, 33.39], [-0.89, 9.03, 33.1], [-3.04, 2.71, 31.13], [-3.25, 5.82, 30.74], [-0.99, 9.06, 30.82], [-0.23, 6.82, 30.03], [1.1, 2.26, 46.29], [1.03, 5.45, 46.52], [-1.17, 2.24, 46.06], [3.84, 6.27, 45.96], [-1.3, 2.05, 43.91], [1.59, 3.04, 43.7], [3.74, 6.14, 43.72], [1.42, 6.02, 43.45], [3.7, 6.14, 41.42], [-0.85, 2.71, 41.19], [1.37, 5.91, 41.19], [2.02, 3.55, 40.95], [-4.67, 10.09, 38.83], [4.12, 6.66, 38.59], [1.9, 3.47, 38.59], [-0.42, 3.24, 38.36], [1.78, 3.4, 36.23], [1.69, 6.35, 36.0], [-0.54, 3.16, 36.0], [0.11, 0.8, 35.77], [-6.53, 7.29, 33.64], [2.22, 3.87, 33.44], [0.04, 0.76, 33.39], [2.05, 6.92, 33.14], [-0.08, 0.62, 31.02], [-0.24, 3.46, 30.59], [2.07, 6.82, 30.9], [2.6, 4.58, 30.91]], "largest_force_eV_per_A": 0.077}, "notes_on_the_results": {"warnings": ["r²SCAN inverts InGaSb₂'s bands, at least with spin–orbit coupling, so its shifts are those of its p and s levels at Γ, which were told apart once beforehand. Its edges are less sure for that."]}, "run_times": ["structure search with the learned potential PET-MAD and D3 (144 atoms): 259 s on 16 vCPUs (AMD EPYC).", "r²SCAN+rVV10 potentials and edges of a bulk crystal in our DFT code, 2 runs (4 atoms): 4 to 6 s each on 16 vCPUs (AMD EPYC, Intel Xeon).", "HSE06 band edges of a bulk crystal in our DFT code (4 atoms): 6 s on 16 vCPUs (AMD EPYC).", "HSE06 band edges of a bulk crystal in our DFT code (4 atoms): 40 s on 16 vCPUs (AMD EPYC).", "r²SCAN+rVV10 relaxation of a slab in our DFT code, 5 runs (60 to 144 atoms): 73 to 2,363 s each on 16 vCPUs (Intel Xeon).", "r²SCAN+rVV10 single point of a slab in our DFT code, 5 runs (60 to 144 atoms): 49 to 546 s each on 16 vCPUs (Intel Xeon)."]}